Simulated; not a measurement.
{"solid": "RhB", "about": "A crystal that was tested as a rival to conductors in their atomic layer deposition. It may be unstable, or no solid at these temperatures. It was relaxed from a database's structure, with no shaking. No other forms were searched, so this needn't be the lowest or the usual one.", "method": "Plane-wave PAW DFT, with no Hubbard U or spin–orbit coupling. rev-vdW-DF2 made the structures, and the other functionals are single points on those. Each energy had a search for lower electronic states, and is extrapolated to no smearing. optB88-vdW is close kin to rev-vdW-DF2, so their agreement shows little, and RPBE has no dispersion, which leaves layered and molecular crystals strained or unbound. Every functional's thermal terms come from rev-vdW-DF2's harmonic phonons (by phonopy), at a fixed volume, with no electronic, magnetic or configurational entropy. Melting, sublimation and other changes of phase are ignored.", "lab_check": "This sort of solid hasn't been checked against measurements here.", "formation_in_eV_an_atom": {"from": "solid Rh and α-boron", "static_energy": {"rev-vdW-DF2": -0.378, "r²SCAN+rVV10": -0.435, "optB88-vdW": -0.342, "RPBE": -0.395}, "agreement_on_that": "The methods agree on the sign, and range over 0.09 eV an atom, or 24% of their mean.", "enthalpy_at_298_K": {"rev-vdW-DF2": -0.394, "r²SCAN+rVV10": -0.451, "optB88-vdW": -0.358, "RPBE": -0.412}, "free_energy_at_200_°C": {"rev-vdW-DF2": -0.406, "r²SCAN+rVV10": -0.462, "optB88-vdW": -0.37, "RPBE": -0.423}, "free_energy_at_300_°C": {"rev-vdW-DF2": -0.409, "r²SCAN+rVV10": -0.466, "optB88-vdW": -0.373, "RPBE": -0.427}, "free_energy_at_400_°C": {"rev-vdW-DF2": -0.413, "r²SCAN+rVV10": -0.469, "optB88-vdW": -0.377, "RPBE": -0.43}}, "in_rev-vdW-DF2": {"space_group": "P6_3/mmc (194)", "volume_in_Å³_an_atom": 10.17, "shortest_distances_in_Å": {"B–B": 2.072, "B–Rh": 2.203, "Rh–Rh": 2.841}, "structure": {"cell": {"a_Å": 3.367, "b_Å": 3.367, "c_Å": 4.144, "alpha": 90.0, "beta": 90.0, "gamma": 120.0}, "fractional_positions": "B 0.0000 0.0000 0.0000; B 0.0000 0.0000 0.5000; Rh 0.6667 0.3333 0.7500; Rh 0.3333 0.6667 0.2500"}, "phonons": {"atoms_in_the_supercell": 56, "highest_in_cm⁻¹_with_no_LO–TO_splitting": 661, "zero_point_energy_in_eV_an_atom": 0.06, "entropy_at_298_K_in_J/K_a_mole_of_formula_units": 41.1}}, "run_times": ["rev-vdW-DF2 relaxation of a crystal (4 atoms): 6 s on 16 vCPUs (AMD EPYC).", "rev-vdW-DF2 single point, with a search for lower electronic states (4 atoms): 8 s on 16 vCPUs (AMD EPYC).", "r²SCAN+rVV10 single point, with a search for lower electronic states (4 atoms): 13 s on 16 vCPUs (AMD EPYC).", "optB88-vdW single point, with a search for lower electronic states (4 atoms): 8 s on 16 vCPUs (AMD EPYC).", "RPBE single point, with a search for lower electronic states (4 atoms): 5 s on 16 vCPUs (AMD EPYC).", "rev-vdW-DF2 forces for phonopy's finite displacements, in the DFT code (56 atoms): 49 s on 16 vCPUs (AMD EPYC)."]}